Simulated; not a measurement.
{"formula": "YIr2Si", "space_group": "I4_1/amd", "property": "orbital make-up of the electronic states", "method": {"name": "r²SCAN, with Löwdin's projections of the states", "program": "our DFT code", "known_error": "In our tests on 61 crystals, our DFT code and VASP agreed within 0.05 eV on a centre and 1 point on a share nine times in ten, but another choice of orbitals often changes a share by 10 to 60% of itself, and typically moves a centre by 0.1 eV, or by 0.3 for an early metal's d and 0.7 for a metal's p."}, "notes": ["Our DFT code projects the states on free atoms' orbitals, made orthogonal by Löwdin's method, and our own script averages over energy, so counts and shares are approximate.", "A shell's centre is the mean energy of the middle 80% of its filled states, over all its element's atoms, and its marks are the means around their 10% and 90% points. Its count includes its share of the bonds, so a formally empty shell has one too.", "Energies are from the Fermi level, and states are counted down to −12 eV, or −17 for Y 4d and Si 3p. A shell may have gaps between its marks, so its centre is a mean and needn't be a level. Weight in a distant band can pull a mark far out, and the centre too.", "Densities of states are of both spins, and are converged to about 5%, except beside narrow peaks and in dips. Those at the Fermi level are averaged over about 0.1 eV, so beside a steep edge they take in its tail.", "The rest of the states lies in shells that aren't named, such as most elements' outer s, or in no orbital, as between the atoms. Most metals' empty p shells aren't projected on, so their neighbours' counts and shares take in part of that weight.", "The d shell of Y is wide enough to take in part of the neighbours' states, so its weight in the filled states and at the Fermi level can be too high.", "These states are calculated without spin–orbit coupling, which would split Ir 5d."], "caution": "The crystal's structure or ground state is in some doubt; see the notes after the results.", "structure": {"origin_choice": 2, "cell": {"a": 4.059, "c": 34.585}, "sites": [["Y", "8e", 0, 0.25, 0.0502], ["Ir", "4a", 0, 0.75, 0.125], ["Ir", "4b", 0, 0.25, 0.375], ["Ir", "8e", 0, 0.25, 0.2291], ["Si", "8e", 0, 0.25, 0.1619]], "relaxed_in": "r²SCAN", "starting_structure": "a guess, made by putting other elements into another crystal's structure, and relaxing or resizing it with learned potentials"}, "values": {"filled_shells": {"Y 4d": {"electrons_per_atom": 2.0, "centre_eV": -2.97, "lower_mark_eV": -6.7, "upper_mark_eV": -0.7}, "Ir 5d": {"electrons_per_atom": 8.1, "centre_eV": -3.23, "lower_mark_eV": -5.5, "upper_mark_eV": -1.2}, "Si 3p": {"electrons_per_atom": 2.8, "centre_eV": -4.43, "lower_mark_eV": -6.6, "upper_mark_eV": -1.3}}, "states_at_the_fermi_level_per_eV_per_atom": 0.33, "mean_states_per_eV_per_atom_in_ranges_from_the_fermi_level": {"−1.5 to 0 eV": 0.62, "−0.3 to 0 eV": 0.32, "0 to 0.3 eV": 0.34, "0 to 1.5 eV": 0.45}, "shares_at_the_fermi_level_percent": {"Ir 5d": 45, "Y 4d": 23, "Si 3p": 12, "the rest": 20}, "states_at_the_fermi_level_per_eV_per_atom_of_its_element": {"Y 4d": 0.3, "Ir 5d": 0.3, "Si 3p": 0.17}}, "ground_state": {"method": "r²SCAN", "program": "our DFT code", "energy_above_hull_meV_per_atom": 0, "magnetic_order": "none"}, "notes_on_the_results": {"notes": ["Within 1.5 eV of the Fermi level the density of states, per eV and atom and averaged over about 0.1 eV, is highest (0.99) at the lower end of that range. Within 1.5 eV of the Fermi level it is lowest (0.27) at +0.35 eV.", "The remaining notes are on the crystal's structure and ground state.", "Learned potentials relaxed some other structures of this formula and put them higher, and DFT didn't calculate them, so one may still be lower."]}, "run_times": {"this_property": ["Our DFT code, r²SCAN single point with density of states (16 atoms, 9×9×9 k-mesh, 16×16×16 k-mesh for the density of states): 67 s on 16 vCPUs (AMD EPYC)."]}}